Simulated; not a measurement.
{"material": "Pa-3 PtAs₂(110) on Pm-3m RbGeI₃(110)", "family": "junctions of semiconductors and insulators", "design": {"substrate": "RbGeI3", "film": "PtAs2", "fit": 1}, "method": "One abrupt interface between two stoichiometric slabs in vacuum, at 0 K, with the film strained to the substrate. Indices are on the axes of each space group's standard setting. Each crystal was relaxed beforehand in r²SCAN+rVV10 in VASP. The learned potential PET-MAD ranked its faces and endings, and with D3 chose the arrangement, and but for magnetic metals and some other magnets set the film's thinning and inner displacements and each slab's far face, which DFT holds as they are. r²SCAN+rVV10 in our DFT code (PAW, 480 eV, dipole correction) relaxed up to 6 Å on each side of the interface, and the same atoms of each slab alone, for up to three pairs of endings. The values are those of the pair with the highest work of separation less the cost of its two cuts, which is the potential's less what the bare slabs gain in DFT. Band edges are those of the unstrained bulk crystals in HSE06, plus any spin–orbit shift, lined up by the atoms' potentials in each slab's middle, and followed to the interface along any field there. The spin–orbit shifts of RbGeI₃ and PtAs₂ are from r²SCAN in VASP.", "check_against_measurements": {"summary": "The valence offsets were compared with published measurements on 103 pairs, whatever face was measured, and the conduction offsets on 40, many of them derived from measured gaps. They were 0.91 and 0.93 eV off (root mean square). Half of the valence offsets were within 0.38 eV, but 19 missed by over 1 eV, and the worst by 3.9 eV. Sorted afterwards, those with a face that is said to be made neutral by a partly filled plane, or with a warning of a field, did no better than predicting no change, and those with a gap of over 6 eV were about 1.2 eV off. The work and the dipole are unchecked. About a fifth of the library was added after this comparison: most of its magnets, ordered alloys and semimetals, every crystal of over 24 atoms, and those with Pr, Nd or a noble gas.", "properties": {"valence offset": {"bar": "missed, with a mean error in a change of 0.92 eV, against a bar of 0.35 and 1.76 for predicting no change", "least_change_taken_as_resolved": "0.95 eV"}, "conduction offset": {"bar": "missed, with a mean error in a change of 0.70 eV, against a bar of 0.35 and 1.42 for predicting no change", "least_change_taken_as_resolved": "0.95 eV"}}}, "warnings": ["Nothing tests how far the two crystals would react in time, or whether this interface could be grown. Other faces, endings or oxygen contents can give very different values."], "caution": "Some of these results are doubtful; see the notes after them.", "substrate": {"formula": "RbGeI3", "space_group": "Pm-3m", "lattice_lengths_A": [5.826, 5.826, 5.826], "face": "(110)", "cells_in_the_ending": 1, "outer_planes_before_relaxing": "I, RbGeI at 2.1 Å (the cut goes through a plane of I₂, and leaves it partly filled, with I)", "on_the_relaxed_bare_face": "each element's outermost atom lies at a depth of 0.0 Å for I, 1.4 Å for Ge and 2.1 Å for Rb", "hse06_gap_eV": 0.36, "r2scan_rvv10_gap_without_spin_orbit_coupling_eV": 0.33, "spin_orbit_coupling_included": true, "bare_ionisation_energy_eV": 4.83, "bare_electron_affinity_eV": 4.47}, "film": {"formula": "PtAs2", "space_group": "Pa-3", "lattice_lengths_A": [5.996, 5.996, 5.996], "face": "(110)", "cells_in_the_ending": 1, "outer_planes_before_relaxing": "As, Pt₂As₂ at 1.0 Å, As₂ at 2.0 Å (the cut goes through a plane of As₂, and leaves it partly filled, with As)", "on_the_relaxed_bare_face": "each element's outermost atom lies at a depth of 0.0 Å for As and 1.2 Å for Pt", "note": "The lattice lengths are the unstrained crystal's, and the bare levels the strained film's.", "hse06_gap_eV": 0.64, "r2scan_rvv10_gap_without_spin_orbit_coupling_eV": 0.44, "spin_orbit_coupling_included": true, "bare_ionisation_energy_eV": 5.25, "bare_electron_affinity_eV": 4.61}, "fit": "1 cell of PtAs₂(110) on 1 of RbGeI₃(110), with [001] along [001], in 48.0 Å² and 96 atoms; the film is strained by −2.8% and −2.8% in the plane and +2.3% along its normal", "values": {"valence_offset_eV": -1.21, "conduction_offset_eV": -0.93, "work_of_separation_J_per_m2": 0.66, "shortest_distance_across_A": 2.55, "interface_dipole_eV": -0.79, "alignment": "a broken gap (type III), with the lower conduction edge in PtAs₂ and the higher valence edge in RbGeI₃"}, "standard_errors": {"valence_offset_eV": 0.2, "conduction_offset_eV": 0.2, "interface_dipole_eV": 0.2}, "definitions": {"valence_offset_eV": "The film's valence edge less the substrate's.", "conduction_offset_eV": "The film's conduction edge less the substrate's.", "work_of_separation_J_per_m2": "The energy to part the interface into two relaxed slabs, with the film still strained.", "shortest_distance_across_A": "The shortest distance between an atom of the substrate and one of the film.", "interface_dipole_eV": "How far joining raises the film's levels against the substrate's, from where a common vacuum level puts them.", "standard_errors": "Rough allowances for tied endings, a field in a slab, charge in r²SCAN's bands or a semimetal's gap on the k-mesh. They aren't statistical, and leave out the method's own error."}, "search": ["the learned potential PET-MAD, with D3's dispersion, relaxed 32 placings, and has a work of separation of 0.88 J/m² for this one", "RbGeI₃ ends, before relaxing and in one cell of its face, in I, RbGeI at 2.1 Å (the cut goes through a plane of I₂, and leaves it partly filled, with I)", "PtAs₂ ends, before relaxing and in one cell of its face, in As, Pt₂As₂ at 1.0 Å, As₂ at 2.0 Å (the cut goes through a plane of As₂, and leaves it partly filled, with As)"], "other_endings": [], "bonding": "shortest distance across 2.55 Å (As–Ge, the film's atom first); contacts within 1.17 times their covalent radii and 0.7 Å of both atoms' shortest: As–Ge 4.2 per nm² at 2.55–2.59 Å, Pt–I 6.2 per nm² at 2.72–2.85 Å", "structure": {"cell_A": [[5.826, 0.0, 0.0], [0.0, 8.239, 0.0], [0.0, 0.0, 64.0]], "symbols": "I Rb Ge I I I Rb Ge I I I Rb Ge I I I Rb Ge I I I Rb Ge I I I Rb Ge I I As Pt Pt As As As As Pt Pt As As As As Pt Pt As As As As Pt Pt As As As As Pt Pt As As As As Pt Pt As As As As Pt Pt As As As As Pt Pt As As As As Pt Pt As As As As Pt Pt As As As As Pt Pt As As As", "substrate_atoms": 30, "positions_from_the_learned_potential_A": [[2.94, 2.89, 7.76], [0.01, 4.06, 9.84], [2.96, 0.57, 9.17], [5.8, 0.08, 9.21], [2.91, 5.96, 11.32], [2.92, 1.71, 11.7], [0.0, 0.0, 13.55], [2.91, 4.12, 13.55], [0.0, 4.12, 13.55], [2.91, 2.06, 15.61], [2.91, 6.18, 15.61], [0.0, 4.12, 17.67], [2.91, 0.0, 17.67], [0.0, 0.0, 17.67], [2.91, 6.18, 19.73], [2.91, 2.06, 19.73], [0.0, 0.0, 21.79], [2.91, 4.12, 21.79], [0.0, 4.12, 21.79], [2.91, 2.06, 23.84], [2.91, 6.18, 23.84], [0.0, 4.12, 25.9], [2.91, 0.0, 25.9], [0.0, 0.0, 25.9], [2.9, 6.06, 27.86], [2.95, 1.98, 28.07], [0.24, 8.01, 29.41], [1.47, 3.71, 31.36], [4.82, 4.77, 30.99], [3.39, 8.14, 31.85], [1.86, 6.79, 56.24], [4.16, 1.8, 55.05], [3.94, 6.2, 55.06], [0.52, 2.79, 55.36], [1.91, 0.77, 55.09], [0.47, 6.03, 54.33], [3.41, 3.97, 54.21], [1.16, 8.02, 52.91], [1.17, 3.9, 53.13], [3.39, 7.08, 52.9], [4.78, 0.76, 52.99], [4.74, 3.92, 52.12], [1.83, 1.89, 51.85], [4.09, 5.94, 50.83], [4.08, 1.88, 50.86], [0.51, 6.92, 50.82], [1.83, 4.95, 50.88], [0.51, 1.86, 49.85], [3.42, 8.03, 49.68], [1.18, 3.92, 48.68], [1.18, 8.03, 48.68], [3.42, 2.94, 48.68], [4.76, 4.89, 48.68], [4.76, 8.04, 47.69], [1.85, 5.97, 47.51], [4.09, 1.85, 46.51], [4.09, 5.98, 46.51], [0.51, 2.83, 46.52], [1.84, 0.88, 46.51], [0.51, 5.98, 45.52], [3.42, 3.91, 45.34], [1.18, 8.04, 44.35], [1.18, 3.91, 44.35], [3.42, 7.06, 44.34], [4.76, 0.77, 44.35], [4.76, 3.92, 43.35], [1.85, 1.85, 43.17], [4.09, 5.97, 42.18], [4.09, 1.86, 42.18], [0.51, 6.95, 42.18], [1.84, 5.0, 42.18], [0.51, 1.86, 41.18], [3.42, 8.03, 41.0], [1.18, 3.92, 40.01], [1.18, 8.03, 40.01], [3.42, 2.94, 40.01], [4.76, 4.89, 40.01], [4.76, 8.04, 39.02], [1.85, 5.97, 38.84], [4.09, 1.85, 37.85], [4.09, 5.97, 37.84], [0.52, 2.83, 37.85], [1.84, 0.86, 37.84], [0.52, 5.97, 36.86], [3.41, 3.91, 36.68], [1.18, 8.01, 35.68], [1.17, 3.91, 35.69], [3.44, 7.04, 35.64], [4.77, 0.77, 35.71], [4.76, 3.91, 34.69], [1.84, 1.85, 34.48], [4.11, 5.95, 33.53], [4.12, 1.88, 33.58], [0.5, 7.02, 33.51], [1.82, 5.0, 33.52], [0.47, 1.68, 32.52]], "relaxed_positions_A": [[2.94, 2.89, 7.76], [0.01, 4.06, 9.84], [2.96, 0.57, 9.17], [5.8, 0.08, 9.21], [2.91, 5.96, 11.32], [2.92, 1.71, 11.7], [0.0, 0.0, 13.55], [2.91, 4.12, 13.55], [0.0, 4.12, 13.55], [2.91, 2.06, 15.61], [2.91, 6.18, 15.61], [0.0, 4.12, 17.67], [2.91, 0.0, 17.67], [0.0, 0.0, 17.67], [2.91, 6.18, 19.73], [2.91, 2.06, 19.73], [0.0, 0.0, 21.79], [2.91, 4.12, 21.79], [0.0, 4.12, 21.79], [2.91, 2.06, 23.84], [2.91, 6.18, 23.84], [0.0, 4.12, 25.9], [2.91, 0.0, 25.9], [0.0, 0.0, 25.9], [2.85, 6.08, 27.92], [2.98, 1.98, 28.14], [0.19, 8.1, 29.36], [1.5, 3.7, 31.32], [4.86, 4.86, 30.99], [3.37, 8.14, 31.86], [1.87, 6.77, 56.24], [4.16, 1.78, 55.04], [3.94, 6.18, 55.06], [0.52, 2.77, 55.36], [1.92, 0.75, 55.09], [0.47, 6.01, 54.33], [3.41, 3.95, 54.2], [1.16, 8.0, 52.91], [1.18, 3.88, 53.13], [3.4, 7.06, 52.89], [4.78, 0.74, 52.99], [4.74, 3.9, 52.12], [1.84, 1.87, 51.85], [4.09, 5.92, 50.82], [4.09, 1.86, 50.85], [0.51, 6.9, 50.82], [1.83, 4.93, 50.87], [0.51, 1.84, 49.85], [3.42, 8.01, 49.67], [1.18, 3.9, 48.68], [1.18, 8.01, 48.68], [3.43, 2.92, 48.68], [4.76, 4.87, 48.68], [4.76, 8.02, 47.68], [1.85, 5.95, 47.51], [4.09, 1.83, 46.51], [4.09, 5.96, 46.51], [0.51, 2.81, 46.52], [1.84, 0.86, 46.51], [0.51, 5.96, 45.52], [3.42, 3.89, 45.34], [1.18, 8.02, 44.34], [1.18, 3.89, 44.34], [3.43, 7.04, 44.34], [4.76, 0.75, 44.35], [4.76, 3.9, 43.35], [1.85, 1.83, 43.17], [4.09, 5.95, 42.17], [4.09, 1.84, 42.18], [0.51, 6.93, 42.18], [1.84, 4.98, 42.17], [0.51, 1.84, 41.18], [3.42, 8.01, 41.0], [1.18, 3.9, 40.01], [1.18, 8.01, 40.01], [3.43, 2.92, 40.0], [4.76, 4.87, 40.01], [4.76, 8.02, 39.01], [1.85, 5.95, 38.84], [4.09, 1.84, 37.86], [4.1, 5.95, 37.83], [0.52, 2.82, 37.85], [1.84, 0.84, 37.85], [0.52, 5.95, 36.86], [3.41, 3.9, 36.67], [1.18, 7.99, 35.7], [1.17, 3.89, 35.69], [3.44, 7.02, 35.64], [4.78, 0.76, 35.72], [4.77, 3.89, 34.68], [1.84, 1.83, 34.49], [4.13, 5.94, 33.52], [4.11, 1.87, 33.59], [0.52, 7.03, 33.51], [1.84, 4.98, 33.5], [0.46, 1.65, 32.52]], "largest_force_eV_per_A": 0.017}, "notes_on_the_results": {"warnings": ["RbGeI₃'s bare levels, and so the dipole, are those of its partly filled plane, and may be far from a real surface's. So may the line-up, where the crystals hardly bond.", "Alone, the slab of PtAs₂ has states deep in its gap, as a face that isn't fully reconstructed does. Its bare levels, the dipole and the work may therefore be far from a real surface's, and so may the line-up where the crystals hardly bond.", "In r²SCAN's narrower gaps the two crystals' bands overlap, so charge that passes between them may make the offsets too small.", "The joined cell has rearranged, moving an atom of I in RbGeI₃ by 2.0 Å, and another search could end elsewhere.", "The crystals have begun to react or mix, and the values include that. These atoms have lost at least half of their shortest bonds to their own crystal, and are bonded to the other: 1 Ge of RbGeI₃ (from I to As) and 1 I of RbGeI₃ (from Ge to Pt).", "In the joined cell, through much of the slab of RbGeI₃, some distances between neighbours have changed by about 0.4 Å beyond any strain, so it may no longer have the structure that is named.", "The comparison with measurements had no search of the whole zone, and took every spin–orbit shift from r²SCAN, so it doesn't test how the edges of PtAs₂ are found here."]}, "run_times": ["structure search with the learned potential PET-MAD and D3 (96 atoms): 193 s on 16 vCPUs (AMD EPYC).", "r²SCAN+rVV10 potentials and edges of a bulk crystal in our DFT code, 2 runs (5 to 12 atoms): 6 to 12 s each on 16 vCPUs (AMD EPYC, Intel Xeon).", "HSE06 band edges of a bulk crystal in our DFT code, 2 runs (5 to 12 atoms): 10 to 18 s each on 16 vCPUs (AMD EPYC).", "r²SCAN+rVV10 relaxation of a slab in our DFT code, 3 runs (30 to 96 atoms): 47 to 479 s each on 16 vCPUs (Intel Xeon).", "r²SCAN+rVV10 single point of a slab in our DFT code, 3 runs (30 to 96 atoms): 57 to 241 s each on 16 vCPUs (Intel Xeon).", "HSE06 band edges of RbGeI₃, at listed points and over the zone, in our DFT code (5 atoms): 13 s on 16 vCPUs (Intel Xeon).", "HSE06 band edges of PtAs₂, at listed points and over the zone, in our DFT code (12 atoms): 17 s on 16 vCPUs (AMD EPYC)."]}